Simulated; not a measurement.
{"formula": "Fr5CuO2Te", "space_group": "P4/mmm", "property": "band gap", "method": {"name": "HSE06, without phonons or spin–orbit coupling, but for the values that name the coupling", "program": "dft", "known_error": "In our tests on 80 compounds of Cu or Ag, HSE06 missed the measured gap by 0.35 eV on average, and was usually too narrow."}, "notes": ["The change that spin–orbit coupling makes to the gap is from HSE06 made self-consistent with it.", "The remaining notes are on the crystal's structure and ground state.", "Nearly all the compounds of Fr from which the hull is built are copies of like elements' compounds, so a missing competing phase is likelier than usual."], "structure": {"cell": {"a": 6.039, "c": 9.607}, "sites": [["Fr", "1a", 0, 0, 0], ["Fr", "4i", 0, 0.5, 0.2762], ["Cu", "1b", 0, 0, 0.5], ["O", "2g", 0, 0, 0.3142], ["Te", "1c", 0.5, 0.5, 0]], "relaxed_in": "r²SCAN+rVV10", "starting_structure": "a guess, made by putting other elements into another crystal's structure, with its cell estimated from like compounds, by learned potentials and a fit to DFT's volumes"}, "values": {"band_gap_eV": 1.49, "gap_type": "indirect, but nearly direct", "valence_top_at": "Z", "conduction_bottom_at": "Γ", "least_direct_gap_eV": 1.5, "least_direct_gap_at": "Γ", "band_gap_with_spin_orbit_eV": 1.49, "least_direct_gap_with_spin_orbit_eV": 1.51}, "ground_state": {"method": "r²SCAN+rVV10", "program": "dft", "energy_above_hull_meV_per_atom": 0, "band_gap_eV": 0.4, "band_gap_with_spin_orbit_eV": 0.42, "magnetic_order": "none"}, "notes_on_the_results": {"notes": ["The coupling changes the ground state's gap by at most a third, and on average narrows its direct gaps by under a third of the least one, so the bands are taken not to be inverted by it."]}, "run_times": {"this_property": ["HSE06 single point with band energies (9 atoms, 75 k-points, bands at 4 k-points): 37 s on 32 vCPUs (Intel Xeon).", "HSE06 single point with band energies (9 atoms, 18 k-points, bands at 3 k-points): 14 s on 16 vCPUs (AMD EPYC).", "HSE06 single point (9 atoms, 32 k-points): 22 s on 16 vCPUs (Intel Xeon).", "HSE06+SOC single point (9 atoms, 32 k-points): 14 min on 32 vCPUs (Intel Xeon).", "Together these used 7.7 vCPU-hours."]}}